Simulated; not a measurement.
{"material": "F-43m ScPdSb(110) on I4/mmm RbAgO(101)", "family": "junctions of semiconductors and insulators", "design": {"substrate": "RbAgO", "film": "ScPdSb", "fit": 1}, "method": "One abrupt interface between two stoichiometric slabs in vacuum, at 0 K, with the film strained to the substrate. Indices are on the axes of each space group's standard setting. Each crystal was relaxed beforehand in r²SCAN+rVV10 in VASP. The learned potential PET-MAD ranked its faces and endings, and with D3 chose the arrangement, and but for magnetic metals and some other magnets set the film's thinning and inner displacements and each slab's far face, which DFT holds as they are. r²SCAN+rVV10 in our DFT code (PAW, 480 eV, dipole correction) relaxed up to 6 Å on each side of the interface, and the same atoms of each slab alone, for up to three pairs of endings. The values are those of the pair with the highest work of separation less the cost of its two cuts, which is the potential's less what the bare slabs gain in DFT. Band edges are those of the unstrained bulk crystals in HSE06, plus any spin–orbit shift from r²SCAN in VASP, lined up by the atoms' potentials in each slab's middle, and followed to the interface along any field there.", "check_against_measurements": {"summary": "The valence offsets were compared with published measurements on 103 pairs, whatever face was measured, and the conduction offsets on 40, many of them derived from measured gaps. They were 0.91 and 0.93 eV off (root mean square). Half of the valence offsets were within 0.38 eV, but 19 missed by over 1 eV, and the worst by 3.9 eV. Sorted afterwards, those with a face that is said to be made neutral by a partly filled plane, or with a warning of a field, did no better than predicting no change, and those with a gap of over 6 eV were about 1.2 eV off. The work and the dipole are unchecked. About a fifth of the library was added after this comparison: most of its magnets, ordered alloys and semimetals, every crystal of over 24 atoms, and those with Pr, Nd or a noble gas.", "properties": {"valence offset": {"bar": "missed, with a mean error in a change of 0.92 eV, against a bar of 0.35 and 1.76 for predicting no change", "least_change_taken_as_resolved": "0.95 eV"}, "conduction offset": {"bar": "missed, with a mean error in a change of 0.70 eV, against a bar of 0.35 and 1.42 for predicting no change", "least_change_taken_as_resolved": "0.95 eV"}}}, "known_limit": "Our DFT code often warns that a k-mesh, which is shifted off Γ, lacks the crystal's symmetry. For 107 bulk crystals with that warning, the HSE06 gaps were within 0.1 eV of VASP's. Its effect on the slabs is untested.", "warnings": ["Nothing tests how far the two crystals would react in time, or whether this interface could be grown. Other faces, endings or oxygen contents can give very different values."], "caution": "Some of these results are doubtful; see the notes after them.", "substrate": {"formula": "RbAgO", "space_group": "I4/mmm", "lattice_lengths_A": [9.968, 9.968, 5.746], "face": "(101)", "cells_in_the_ending": 1, "outer_planes_before_relaxing": "Rb, O at 1.0 Å, RbAg₂ at 1.7 Å, O₂ at 2.5 Å (the cut goes through a plane of Rb₂, and leaves it partly filled, with Rb)", "on_the_relaxed_bare_face": "each element's outermost atom lies at a depth of 0.0 Å for Rb, 1.0 Å for O and 1.6 Å for Ag", "hse06_gap_eV": 2.88, "r2scan_rvv10_gap_without_spin_orbit_coupling_eV": 1.83, "spin_orbit_coupling_included": true, "bare_ionisation_energy_eV": 3.55, "bare_electron_affinity_eV": 0.67}, "film": {"formula": "ScPdSb", "space_group": "F-43m", "lattice_lengths_A": [6.328, 6.328, 6.328], "face": "(110)", "cells_in_the_ending": 1, "outer_planes_before_relaxing": "ScPdSb, ScPdSb at 2.2 Å", "on_the_relaxed_bare_face": "each element's outermost atom lies at a depth of 0.0 Å for Sb, 0.3 Å for Sc and 0.3 Å for Pd", "note": "The lattice lengths are the unstrained crystal's, and the bare levels the strained film's.", "hse06_gap_eV": 0.4, "r2scan_rvv10_gap_without_spin_orbit_coupling_eV": 0.33, "spin_orbit_coupling_included": true, "bare_ionisation_energy_eV": 4.0, "bare_electron_affinity_eV": 3.6}, "fit": "4 cells of ScPdSb(110) on 2 of RbAgO(101), with [1-1-2] along [1-1-1], in 114.7 Å² and 216 atoms; the film is strained by +3.4% and −2.1% in the plane and −0.4% along its normal", "values": {"valence_offset_eV": 2.39, "conduction_offset_eV": -0.09, "work_of_separation_J_per_m2": 1.23, "shortest_distance_across_A": 1.92, "interface_dipole_eV": 2.84, "alignment": "between types I and II, as the two conduction edges are nearly level"}, "standard_errors": {}, "definitions": {"valence_offset_eV": "The film's valence edge less the substrate's.", "conduction_offset_eV": "The film's conduction edge less the substrate's.", "work_of_separation_J_per_m2": "The energy to part the interface into two relaxed slabs, with the film still strained.", "shortest_distance_across_A": "The shortest distance between an atom of the substrate and one of the film.", "interface_dipole_eV": "How far joining raises the film's levels against the substrate's, from where a common vacuum level puts them."}, "search": ["the learned potential PET-MAD, with D3's dispersion, relaxed 32 placings, and has a work of separation of 1.29 J/m² for this one", "RbAgO ends, before relaxing and in one cell of its face, in Rb, O at 1.0 Å, RbAg₂ at 1.7 Å, O₂ at 2.5 Å (the cut goes through a plane of Rb₂, and leaves it partly filled, with Rb)", "ScPdSb ends, before relaxing and in one cell of its face, in ScPdSb, ScPdSb at 2.2 Å"], "other_endings": [], "bonding": "shortest distance across 1.92 Å (Sc–O, the film's atom first); contacts within 1.17 times their covalent radii and 0.7 Å of both atoms' shortest: Sc–O 2.6 per nm² at 1.92–2.04 Å, Sb–O 0.9 per nm² at 2.07 Å, Sb–Ag 0.9 per nm² at 2.66 Å, Pd–Ag 1.7 per nm² at 2.76–2.77 Å, Sc–Ag 0.9 per nm² at 2.94 Å, Pd–Rb 0.9 per nm² at 3.35 Å, Sb–Rb 2.6 per nm² at 3.62–3.81 Å", "structure": {"cell_A": [[7.611, 0.0, 0.0], [2.169, 15.067, 0.0], [0.0, 0.0, 56.0]], "symbols": "Rb O Rb Ag Ag O O Ag Ag Rb O Rb Rb O Rb Ag Ag O O Ag Ag Rb O Rb Rb O Rb Ag Ag O O Ag Ag Rb O Rb Rb O Rb Ag Ag O O Ag Ag Rb O Rb Rb O Rb Ag Ag O O Ag Ag Rb O Rb Rb O Rb Ag Ag O O Ag Ag Rb O Rb Rb O Rb Ag Ag O O Ag Ag Rb O Rb Rb O Rb Ag Ag O O Ag Ag Rb O Rb Sc Pd Sb Sc Pd Sb Sc Pd Sb Sc Pd Sb Sc Pd Sb Sc Pd Sb Sc Pd Sb Sc Pd Sb Sc Pd Sb Sc Pd Sb Sc Pd Sb Sc Pd Sb Sc Pd Sb Sc Pd Sb Sc Pd Sb Sc Pd Sb Sc Pd Sb Sc Pd Sb Sc Pd Sb Sc Pd Sb Sc Pd Sb Sc Pd Sb Sc Pd Sb Sc Pd Sb Sc Pd Sb Sc Pd Sb Sc Pd Sb Sc Pd Sb Sc Pd Sb Sc Pd Sb Sc Pd Sb Sc Pd Sb Sc Pd Sb Sc Pd Sb Sc Pd Sb Sc Pd Sb Sc Pd Sb Sc Pd Sb Sc Pd Sb Sc Pd Sb", "substrate_atoms": 96, "positions_from_the_learned_potential_A": [[5.35, 2.73, 7.14], [5.79, 4.98, 8.23], [1.99, 1.78, 8.79], [7.66, 4.67, 8.93], [5.74, 6.93, 8.79], [1.92, 4.35, 9.69], [4.64, 1.37, 9.43], [6.52, 1.05, 10.24], [1.91, 6.3, 10.33], [4.49, 4.0, 10.53], [0.79, 0.72, 11.01], [3.4, 0.49, 12.04], [0.94, 3.29, 12.12], [3.53, 3.06, 13.12], [8.55, 7.41, 13.63], [5.42, 2.77, 13.83], [3.52, 4.97, 13.83], [7.32, 2.51, 14.56], [3.53, 6.88, 14.56], [5.42, 6.62, 15.29], [7.33, 4.42, 15.29], [2.29, 1.99, 15.49], [7.32, 6.34, 16.0], [2.29, 6.12, 17.05], [6.38, 1.4, 17.05], [1.36, 1.18, 18.09], [6.38, 5.53, 18.61], [3.25, 0.9, 18.81], [1.35, 3.09, 18.81], [5.15, 0.63, 19.54], [1.36, 5.0, 19.54], [3.25, 4.74, 20.26], [5.16, 2.54, 20.26], [0.12, 0.11, 20.47], [5.15, 4.46, 20.98], [7.7, 4.21, 22.02], [5.28, 7.07, 22.03], [7.84, 6.81, 23.11], [4.28, 3.53, 23.4], [2.14, 6.45, 23.73], [6.81, 1.14, 23.84], [4.05, 6.02, 24.33], [6.7, 3.01, 24.62], [5.55, 2.2, 26.31], [4.64, 13.92, 26.41], [6.61, 5.66, 25.44], [0.52, 1.49, 27.67], [1.74, 2.77, 25.77], [6.43, 10.26, 7.14], [6.87, 12.52, 8.23], [3.07, 9.32, 8.79], [8.75, 12.21, 8.93], [6.82, 14.46, 8.79], [3.01, 11.89, 9.69], [5.72, 8.9, 9.43], [7.6, 8.58, 10.24], [2.99, 13.84, 10.33], [5.58, 11.53, 10.53], [1.87, 8.25, 11.01], [4.48, 8.02, 12.04], [2.02, 10.82, 12.12], [4.61, 10.59, 13.12], [9.64, 14.94, 13.63], [6.51, 10.31, 13.83], [4.6, 12.5, 13.83], [8.4, 10.04, 14.56], [4.61, 14.42, 14.56], [6.51, 14.15, 15.29], [8.41, 11.96, 15.29], [3.38, 9.52, 15.49], [8.4, 13.87, 16.0], [3.38, 13.65, 17.05], [7.47, 8.93, 17.05], [2.44, 8.71, 18.09], [7.47, 13.06, 18.61], [4.34, 8.43, 18.81], [2.43, 10.63, 18.81], [6.23, 8.17, 19.54], [2.44, 12.54, 19.54], [4.34, 12.27, 20.26], [6.24, 10.08, 20.26], [1.21, 7.64, 20.47], [6.23, 11.99, 20.98], [8.81, 11.73, 21.98], [6.4, 14.6, 22.02], [9.02, 14.3, 23.07], [5.41, 11.15, 23.52], [3.32, 14.03, 23.77], [7.83, 8.69, 23.94], [5.22, 13.71, 24.4], [7.78, 10.59, 24.73], [7.1, 9.76, 26.63], [3.67, 7.04, 26.04], [7.81, 13.36, 25.37], [3.11, 8.14, 27.71], [2.67, 10.44, 25.63], [7.93, 10.01, 48.58], [5.39, 9.05, 48.59], [5.28, 11.84, 48.86], [4.19, 10.02, 46.52], [1.67, 9.05, 46.46], [6.75, 8.06, 46.49], [8.0, 10.0, 44.26], [5.48, 9.05, 44.26], [5.39, 11.84, 44.26], [4.2, 10.0, 42.03], [1.67, 9.05, 42.03], [6.75, 8.07, 42.03], [8.0, 10.0, 39.81], [5.48, 9.05, 39.81], [5.39, 11.84, 39.8], [4.2, 10.0, 37.58], [1.67, 9.05, 37.58], [6.75, 8.07, 37.58], [8.0, 10.0, 35.35], [5.48, 9.05, 35.35], [5.39, 11.84, 35.35], [4.19, 10.0, 33.15], [1.64, 9.06, 33.19], [6.74, 8.04, 33.14], [7.88, 10.09, 31.03], [5.44, 8.99, 30.93], [5.35, 11.79, 30.88], [4.1, 9.62, 28.68], [1.42, 9.27, 28.99], [6.7, 8.02, 28.61], [2.76, 13.77, 48.58], [7.84, 12.82, 48.59], [5.56, 0.54, 48.86], [6.64, 13.79, 46.52], [4.12, 12.82, 46.46], [9.2, 11.83, 46.49], [2.83, 13.77, 44.26], [7.92, 12.82, 44.26], [5.67, 0.54, 44.26], [6.64, 13.77, 42.03], [4.12, 12.82, 42.03], [9.2, 11.84, 42.03], [2.83, 13.77, 39.81], [7.92, 12.82, 39.81], [5.67, 0.54, 39.8], [6.64, 13.77, 37.58], [4.12, 12.82, 37.58], [9.2, 11.84, 37.58], [2.83, 13.77, 35.35], [7.92, 12.82, 35.35], [5.67, 0.54, 35.35], [6.62, 13.79, 33.16], [4.11, 12.8, 33.13], [9.19, 11.85, 33.16], [2.8, 13.72, 30.91], [7.88, 12.84, 30.98], [5.64, 0.55, 30.88], [6.64, 13.72, 28.76], [4.08, 12.75, 28.76], [9.09, 11.95, 28.62], [3.04, 2.47, 48.58], [0.5, 1.52, 48.59], [8.0, 4.31, 48.86], [6.91, 2.49, 46.52], [4.39, 1.52, 46.46], [1.86, 0.53, 46.49], [3.11, 2.47, 44.26], [0.59, 1.52, 44.26], [8.11, 4.3, 44.26], [6.92, 2.47, 42.03], [4.39, 1.52, 42.03], [1.86, 0.54, 42.03], [3.11, 2.47, 39.81], [0.59, 1.52, 39.81], [8.11, 4.3, 39.8], [6.92, 2.47, 37.58], [4.39, 1.52, 37.58], [1.86, 0.54, 37.58], [3.11, 2.47, 35.35], [0.59, 1.52, 35.35], [8.11, 4.3, 35.35], [6.92, 2.48, 33.14], [4.4, 1.53, 33.11], [1.88, 0.53, 33.14], [3.16, 2.53, 30.83], [0.6, 1.5, 30.98], [8.2, 4.31, 30.85], [6.9, 2.44, 28.79], [4.33, 1.44, 28.62], [1.9, 0.44, 28.77], [5.48, 6.24, 48.58], [2.95, 5.28, 48.59], [2.83, 8.07, 48.86], [1.75, 6.25, 46.52], [6.84, 5.29, 46.46], [4.31, 4.3, 46.49], [5.56, 6.23, 44.26], [3.03, 5.28, 44.26], [2.95, 8.07, 44.26], [1.75, 6.23, 42.03], [6.84, 5.28, 42.03], [4.31, 4.3, 42.03], [5.56, 6.23, 39.81], [3.03, 5.28, 39.81], [2.95, 8.07, 39.8], [1.75, 6.23, 37.58], [6.84, 5.28, 37.58], [4.31, 4.3, 37.58], [5.56, 6.23, 35.35], [3.03, 5.28, 35.35], [2.95, 8.07, 35.35], [1.76, 6.22, 33.13], [6.86, 5.26, 33.1], [4.32, 4.31, 33.11], [5.61, 6.19, 30.84], [3.09, 5.33, 30.86], [2.91, 8.09, 31.02], [2.06, 6.6, 28.61], [6.89, 5.32, 28.76], [4.29, 4.33, 28.47]], "relaxed_positions_A": [[5.35, 2.73, 7.14], [5.79, 4.98, 8.23], [1.99, 1.78, 8.79], [7.66, 4.67, 8.93], [5.74, 6.93, 8.79], [1.92, 4.35, 9.69], [4.64, 1.37, 9.43], [6.52, 1.05, 10.24], [1.91, 6.3, 10.33], [4.49, 4.0, 10.53], [0.79, 0.72, 11.01], [3.4, 0.49, 12.04], [0.94, 3.29, 12.12], [3.53, 3.06, 13.12], [8.55, 7.41, 13.63], [5.42, 2.77, 13.83], [3.52, 4.97, 13.83], [7.32, 2.51, 14.56], [3.53, 6.88, 14.56], [5.42, 6.62, 15.29], [7.33, 4.42, 15.29], [2.29, 1.99, 15.49], [7.32, 6.34, 16.0], [2.29, 6.12, 17.05], [6.38, 1.4, 17.05], [1.36, 1.18, 18.09], [6.38, 5.53, 18.61], [3.25, 0.9, 18.81], [1.35, 3.09, 18.81], [5.15, 0.63, 19.54], [1.36, 5.0, 19.54], [3.25, 4.74, 20.26], [5.16, 2.54, 20.26], [0.12, 0.11, 20.47], [5.15, 4.46, 20.98], [7.71, 4.18, 22.03], [5.27, 7.04, 22.04], [7.84, 6.78, 23.06], [4.28, 3.43, 23.45], [2.13, 6.41, 23.69], [7.0, 1.15, 23.78], [4.02, 5.96, 24.28], [6.78, 3.0, 24.56], [5.61, 1.87, 26.15], [5.68, 15.1, 26.23], [6.58, 5.62, 25.4], [0.39, 1.55, 27.55], [1.73, 3.07, 25.89], [6.43, 10.26, 7.14], [6.87, 12.52, 8.23], [3.07, 9.32, 8.79], [8.75, 12.21, 8.93], [6.82, 14.46, 8.79], [3.01, 11.89, 9.69], [5.72, 8.9, 9.43], [7.6, 8.58, 10.24], [2.99, 13.84, 10.33], [5.58, 11.53, 10.53], [1.87, 8.25, 11.01], [4.48, 8.02, 12.04], [2.02, 10.82, 12.12], [4.61, 10.59, 13.12], [9.64, 14.94, 13.63], [6.51, 10.31, 13.83], [4.6, 12.5, 13.83], [8.4, 10.04, 14.56], [4.61, 14.42, 14.56], [6.51, 14.15, 15.29], [8.41, 11.96, 15.29], [3.38, 9.52, 15.49], [8.4, 13.87, 16.0], [3.38, 13.65, 17.05], [7.47, 8.93, 17.05], [2.44, 8.71, 18.09], [7.47, 13.06, 18.61], [4.34, 8.43, 18.81], [2.43, 10.63, 18.81], [6.23, 8.17, 19.54], [2.44, 12.54, 19.54], [4.34, 12.27, 20.26], [6.24, 10.08, 20.26], [1.21, 7.64, 20.47], [6.23, 11.99, 20.98], [8.85, 11.74, 22.02], [6.53, 14.6, 22.08], [9.27, 14.3, 23.03], [5.43, 11.27, 23.6], [3.54, 14.11, 23.83], [7.81, 8.66, 23.85], [5.41, 13.84, 24.53], [7.81, 10.53, 24.65], [6.99, 9.73, 26.53], [3.6, 6.8, 26.11], [8.12, 13.25, 25.31], [3.07, 8.07, 27.71], [2.64, 10.11, 25.65], [7.86, 10.03, 48.56], [5.33, 9.07, 48.57], [5.21, 11.86, 48.84], [4.13, 10.04, 46.5], [1.61, 9.08, 46.44], [6.69, 8.08, 46.47], [7.94, 10.02, 44.24], [5.41, 9.07, 44.24], [5.33, 11.86, 44.24], [4.13, 10.02, 42.01], [1.61, 9.07, 42.01], [6.69, 8.09, 42.01], [7.94, 10.02, 39.78], [5.41, 9.07, 39.79], [5.33, 11.86, 39.78], [4.13, 10.02, 37.56], [1.61, 9.07, 37.56], [6.69, 8.09, 37.56], [7.94, 10.02, 35.33], [5.41, 9.07, 35.33], [5.33, 11.86, 35.33], [4.14, 10.03, 33.12], [1.59, 9.09, 33.17], [6.69, 8.06, 33.11], [7.86, 10.11, 30.98], [5.4, 9.03, 30.92], [5.27, 11.81, 30.8], [4.0, 9.59, 28.7], [1.38, 9.28, 28.95], [6.65, 8.05, 28.56], [2.7, 13.8, 48.56], [7.77, 12.84, 48.57], [5.49, 0.56, 48.84], [6.57, 13.81, 46.5], [4.05, 12.84, 46.44], [9.13, 11.85, 46.47], [2.77, 13.79, 44.24], [7.86, 12.84, 44.24], [5.6, 0.56, 44.24], [6.58, 13.79, 42.01], [4.05, 12.84, 42.01], [9.13, 11.86, 42.01], [2.77, 13.79, 39.78], [7.86, 12.84, 39.79], [5.6, 0.56, 39.78], [6.58, 13.79, 37.56], [4.05, 12.84, 37.56], [9.13, 11.86, 37.56], [2.77, 13.79, 35.33], [7.86, 12.84, 35.33], [5.6, 0.56, 35.33], [6.55, 13.81, 33.12], [4.05, 12.82, 33.09], [9.12, 11.88, 33.12], [2.71, 13.78, 30.87], [7.78, 12.89, 30.94], [5.53, 0.58, 30.84], [6.54, 13.78, 28.71], [3.96, 12.86, 28.73], [8.99, 11.95, 28.57], [2.97, 2.49, 48.56], [0.44, 1.54, 48.57], [7.94, 4.33, 48.84], [6.85, 2.51, 46.5], [4.33, 1.54, 46.44], [1.8, 0.55, 46.47], [3.05, 2.49, 44.24], [0.52, 1.54, 44.24], [8.05, 4.33, 44.24], [6.85, 2.49, 42.01], [4.33, 1.54, 42.01], [1.8, 0.56, 42.01], [3.05, 2.49, 39.78], [0.52, 1.54, 39.79], [8.05, 4.33, 39.78], [6.85, 2.49, 37.56], [4.33, 1.54, 37.56], [1.8, 0.56, 37.56], [3.05, 2.49, 35.33], [0.52, 1.54, 35.33], [8.05, 4.33, 35.33], [6.84, 2.5, 33.1], [4.32, 1.55, 33.1], [1.79, 0.55, 33.11], [3.05, 2.53, 30.79], [0.5, 1.52, 30.94], [8.12, 4.33, 30.81], [6.77, 2.42, 28.73], [4.24, 1.4, 28.51], [1.73, 0.52, 28.74], [5.42, 6.26, 48.56], [2.88, 5.31, 48.57], [2.77, 8.1, 48.84], [1.68, 6.28, 46.5], [6.77, 5.31, 46.44], [4.24, 4.32, 46.47], [5.49, 6.26, 44.24], [2.97, 5.3, 44.24], [2.88, 8.09, 44.24], [1.69, 6.26, 42.01], [6.77, 5.3, 42.01], [4.24, 4.33, 42.01], [5.49, 6.26, 39.78], [2.97, 5.3, 39.79], [2.88, 8.09, 39.78], [1.69, 6.26, 37.56], [6.77, 5.3, 37.56], [4.24, 4.33, 37.56], [5.49, 6.26, 35.33], [2.97, 5.3, 35.33], [2.88, 8.09, 35.33], [1.69, 6.24, 33.12], [6.79, 5.28, 33.08], [4.25, 4.32, 33.1], [5.53, 6.21, 30.81], [3.01, 5.34, 30.9], [2.85, 8.1, 31.02], [2.0, 6.61, 28.64], [6.81, 5.33, 28.73], [4.18, 4.38, 28.51]], "largest_force_eV_per_A": 0.032}, "notes_on_the_results": {"warnings": ["RbAgO's bare levels, and so the dipole, are those of its partly filled plane, and may be far from a real surface's. So may the line-up, where the crystals hardly bond.", "The joined cell has rearranged, moving an atom of Ag in RbAgO by 3.4 Å, and another search could end elsewhere.", "The crystals have begun to react or mix, and the values include that. These atoms have lost at least half of their shortest bonds to their own crystal, and are bonded to the other: 2 Ag of RbAgO (from O to Pd), 2 O of RbAgO (from Ag to Sc) and 1 Ag of RbAgO (from O to Sb)."]}, "run_times": ["structure search with the learned potential PET-MAD and D3 (216 atoms): 698 s on 16 vCPUs (AMD EPYC).", "r²SCAN+rVV10 potentials and edges of a bulk crystal in our DFT code, 2 runs (3 to 12 atoms): 6 to 10 s each on 16 vCPUs (AMD EPYC, Intel Xeon).", "HSE06 band edges of a bulk crystal in our DFT code, 2 runs (3 to 12 atoms): 9 to 18 s each on 16 vCPUs (AMD EPYC).", "r²SCAN+rVV10 relaxation of a slab in our DFT code, 3 runs (96 to 216 atoms): 94 to 4,196 s each on 16 vCPUs (AMD EPYC, Intel Xeon).", "r²SCAN+rVV10 single point of a slab in our DFT code (216 atoms): 440 s on 60 vCPUs (Intel Xeon).", "r²SCAN+rVV10 single point of a slab in our DFT code, 2 runs (96 to 120 atoms): 231 to 375 s each on 16 vCPUs (Intel Xeon)."]}